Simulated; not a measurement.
{"formula": "CsAlP2O7", "space_group": "P2_1/c", "property": "Bader charges", "method": {"name": "r²SCAN, with Bader's analysis of the density", "program": "our DFT code", "known_error": "In our tests on over 100 crystals, our DFT code's and VASP's mean charges of an element differed by 0.01 e in the median, and by about 0.3 e at most, in perchlorates, where our DFT code's match a calculation with all the electrons."}, "notes": ["A Bader charge is not an oxidation state: in a salt it's usually smaller, and in an alloy it also counts how the atoms share the space.", "Our own script averages the atoms' charges, and gives any maximum of the density on a bond between two like atoms of a non-metal or metalloid to those atoms.", "The remaining notes are on the crystal's structure and ground state.", "The gap in r²SCAN is typically 20 to 30% too narrow, by our tests."], "caution": "The crystal's structure or ground state is in some doubt; see the notes after the results.", "structure": {"cell": {"a": 7.705, "b": 9.641, "c": 8.3, "beta": 104.89}, "sites": [["Cs", "4e", 0.2469, 0.2477, 0.0022], ["Al", "4e", 0.2495, 0.5995, 0.2505], ["P", "4e", 0.103, 0.6082, 0.8283], ["P", "4e", 0.3999, 0.6099, 0.6726], ["O", "4e", 0.071, 0.0344, 0.753], ["O", "4e", 0.0877, 0.7585, 0.771], ["O", "4e", 0.1645, 0.5905, 0.0138], ["O", "4e", 0.2535, 0.5344, 0.7525], ["O", "4e", 0.3344, 0.5914, 0.4873], ["O", "4e", 0.4241, 0.0378, 0.749], ["O", "4e", 0.4138, 0.7396, 0.2292]], "relaxed_in": "r²SCAN", "starting_structure": "a guess, made by putting other elements into another crystal's structure, and relaxing or resizing it with learned potentials"}, "values": {"mean_charges_e": {"Cs": 0.9, "Al": 2.64, "P": 3.9, "O": -1.62}, "mean_basin_volumes_Å3": {"Cs": 32.7, "Al": 3.2, "P": 2.7, "O": 15.1}}, "ground_state": {"method": "r²SCAN", "program": "our DFT code", "energy_above_hull_meV_per_atom": 0, "magnetic_order": "none"}, "notes_on_the_results": {"notes": ["The remaining notes are on the crystal's structure and ground state.", "The crystal's relaxation moved far from the starting structure."]}, "run_times": {"this_property": ["Our DFT code, r²SCAN single point with Bader charges (44 atoms, 72 k-points): 57 s on 16 vCPUs (Intel Xeon)."]}}